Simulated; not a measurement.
{"formula": "Ba8Bi4Zr3O24", "space_group": "I4/mmm", "property": "lattice thermal conductivity", "of": {"temperature_K": 300}, "method": {"name": "harmonic phonons by finite displacements in r²SCAN", "program": "Our DFT code for the forces and phonopy 4.13 for the interpolation, with our own scripts for the force constants and sums", "known_error": "In our tests of r²SCAN, 11 of 136 crystals with a measured structure had an imaginary mode, and in 7 crystals whose lowest mode was at 20i to 73i cm⁻¹, VASP's lay within 9 cm⁻¹ of it."}, "notes": ["The vibrations are calculated without spin–orbit coupling, which can shift them with such heavy atoms.", "The remaining notes are on the crystal's structure and ground state.", "The gap in r²SCAN is typically 20 to 30% too narrow, by our tests."], "caution": "Some of these results are doubtful; see the notes after them.", "structure": {"cell": {"a": 8.45, "c": 16.993}, "sites": [["Ba", "16m", 0.2346, 0.2346, 0.3813], ["Bi", "4c", 0, 0.5, 0], ["Bi", "4e", 0, 0, 0.244], ["Zr", "2a", 0, 0, 0], ["Zr", "4d", 0, 0.5, 0.25], ["O", "4e", 0, 0, 0.123], ["O", "4e", 0, 0, 0.3628], ["O", "8g", 0, 0.5, 0.1272], ["O", "8i", 0.2457, 0, 0], ["O", "8j", 0.2363, 0.5, 0], ["O", "16n", 0, 0.2524, 0.2459]], "relaxed_in": "r²SCAN", "starting_structure": "a guess, made by putting other elements into another crystal's structure, and relaxing or resizing it with learned potentials"}, "values": {"conductivity_W_per_m_K": null}, "ground_state": {"method": "r²SCAN", "program": "our DFT code", "energy_above_hull_meV_per_atom": 0, "magnetic_order": "none"}, "notes_on_the_results": {"notes": ["No conductivity was calculated, since the Boltzmann equation needs every phonon to be real.", "There are imaginary modes at 3 of the 4 wavevectors that were calculated. The lowest calculated mode is 60i cm⁻¹ at Γ. It has 100% of its kinetic energy on O, and moves the atoms mostly perpendicular to c. O moves furthest. So the crystal would distort at 0 K, unless zero-point motion prevents it. Heat can make such a structure stable, which harmonic phonons can't show."]}, "run_times": {"this_property": ["Our DFT code, r²SCAN single point, 94 runs: from 20 s (39 atoms, 4×4×4 k-mesh) to 6.1 min (78 atoms, 32 k-points) on 16 vCPUs, summing to 2.1 h.", "Our DFT code, r²SCAN DFPT permittivity and Born charges with their ground state (39 atoms, 32 k-points, further k-points of its own for the field's response): 28 s on 16 vCPUs (AMD EPYC).", "phonopy, phonon spectrum and thermal properties from given force constants (39 atoms): 8 s on 4 vCPUs (AMD EPYC).", "phonopy, phonon density of states from given force constants (39 atoms): 3 s on 4 vCPUs (AMD EPYC).", "Together these used 34 vCPU-hours."]}}